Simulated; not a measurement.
{"formula": "HfNb11", "space_group": "Cmmm", "property": "orbital make-up of the electronic states", "method": {"name": "r²SCAN, with Löwdin's projections of the states", "program": "our DFT code", "known_error": "In our tests on 61 crystals, our DFT code and VASP agreed within 0.05 eV on a centre and 1 point on a share nine times in ten, but another choice of orbitals often changes a share by 10 to 60% of itself, and typically moves a centre by 0.1 eV, or by 0.3 for an early metal's d and 0.7 for a metal's p."}, "notes": ["Our DFT code projects the states on free atoms' orbitals, made orthogonal by Löwdin's method, and our own script averages over energy, so counts and shares are approximate.", "A shell's centre is the mean energy of the middle 80% of its filled states, over all its element's atoms, and its marks are the means around their 10% and 90% points. Its count includes its share of the bonds, so a formally empty shell has one too.", "Energies are from the Fermi level, and states are counted down to −17 eV. A shell may have gaps between its marks, so its centre is a mean and needn't be a level. Weight in a distant band can pull a mark far out, and the centre too.", "Densities of states are of both spins, and are converged to about 5%, except beside narrow peaks and in dips. Those at the Fermi level are averaged over about 0.1 eV, so beside a steep edge they take in its tail.", "The rest of the states lies in shells that aren't named, such as most elements' outer s, or in no orbital, as between the atoms. Most metals' empty p shells aren't projected on, so their neighbours' counts and shares take in part of that weight.", "These states are calculated without spin–orbit coupling, which would split Hf 5d."], "values": {"filled_shells": {"Hf 5d": {"electrons_per_atom": 2.9, "centre_eV": -1.63, "lower_mark_eV": -3.2, "upper_mark_eV": -0.2}, "Nb 4d": {"electrons_per_atom": 4.2, "centre_eV": -1.65, "lower_mark_eV": -3.2, "upper_mark_eV": -0.3}}, "states_at_the_fermi_level_per_eV_per_atom": 1.4, "mean_states_per_eV_per_atom_in_ranges_from_the_fermi_level": {"−1.5 to 0 eV": 1.51, "−0.3 to 0 eV": 1.58, "0 to 0.3 eV": 1.26, "0 to 1.5 eV": 0.69}, "shares_at_the_fermi_level_percent": {"Nb 4d": 78, "Hf 5d": 8, "the rest": 14}, "states_at_the_fermi_level_per_eV_per_atom_of_its_element": {"Hf 5d": 1.27, "Nb 4d": 1.19}}, "structure": {"cell": {"a": 4.709, "b": 14.047, "c": 6.654}, "sites": [["Hf", "2a", 0, 0, 0], ["Nb", "2d", 0, 0, 0.5], ["Nb", "4i", 0, 0.3354, 0], ["Nb", "4j", 0, 0.3334, 0.5], ["Nb", "4l", 0, 0.5, 0.2627], ["Nb", "8n", 0, 0.172, 0.2517]], "relaxed_in": "r²SCAN", "starting_structure": "a guess, made by putting other elements into another crystal's structure, and relaxing or resizing it with learned potentials"}, "ground_state": {"method": "r²SCAN", "program": "our DFT code", "energy_above_hull_meV_per_atom": 22, "magnetic_order": "none"}, "notes_on_the_results": {"notes": ["Within 1.5 eV of the Fermi level the density of states, per eV and atom and averaged over about 0.1 eV, is highest (2.01) at −1.45 eV. It stays above half of that from −1.73 to +0.38 eV, which reaches beyond those 1.5 eV. Within 1.5 eV of the Fermi level it is lowest (0.42) at +1.45 eV."]}, "run_times": {"this_property": ["Our DFT code, r²SCAN single point with density of states (12 atoms, 384 k-points, 2,250-point k-mesh for the density of states): 50 s on 16 vCPUs (AMD EPYC)."]}}